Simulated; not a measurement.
{"title": "Diffusion of Cu through V₂N, as an interstitial", "series": ["Cu in conducting nitrides, between the sites", "Guests in V₂N, between the sites"], "method": "Plane-wave PAW DFT in our DFT code, in a neutral periodic cell of the ideal crystal, of fixed size, at 0 K, with no zero-point energy or spin–orbit coupling. The learned potential PET-MAD-S 1.6 proposed starting structures, and gives none of the values. r²SCAN relaxed them with quicker settings: a 2×2×2 k-mesh, a smearing of 0.2 eV, coarser grids, larger cores for a host's late metals, and plane waves that fade out around 390 eV. r²SCAN's energies are single points at those structures, on a 6×6×6 mesh (interpolated from a coarser one) with that cutoff at 510 eV and a search for lower electronic and magnetic states, and are extrapolated from a smearing of 0.1 eV to none. PBEsol, RPBE and optB86b-vdW gave single points on the coarse mesh, with spin only where r²SCAN has moments and with those structures stretched to each one's own lattice, and take r²SCAN's correction for the mesh. HSE06 did likewise at r²SCAN's lattice, for r²SCAN's lowest form and highest saddle alone, though a hybrid on so coarse a mesh is unreliable in a conductor.", "search": "The potential found 13 forms and tried 51 paths between them. r²SCAN then made 16 relaxations, screened the saddles that could matter by single points, and made 10 climbing-image elastic bands, from bent starts. No saddle's vibrations were calculated. The search lets the guest push out a host atom that stays near, but adds no other defect to the ideal crystal. This is diffusion through the perfect lattice, while in a real film grain boundaries are often much faster.", "definitions": "The migration barrier is the highest saddle of the lowest path found on which the guest can travel without end, over the defect's lowest form. The highest saddle over the guest's own element is the solution energy plus the barrier. The guest comes from face-centred cubic Cu. A relaxation volume is by how much the defect would swell the crystal at a fixed shape (which the bulk modulus also assumes), and directions are on the conventional cell's three axes.", "known_errors": "Interstitials' barriers in compounds haven't been checked against measurements. In tests, a final mesh 1.6 times as dense moved 9 barriers by 0.01 eV on average (0.4% of their size, and 0.03 eV at most), and 21 vacancies' formation energies by 0.03 eV on average (1.4% of their size, and 0.13 eV at most). Cells of twice the size moved 14 barriers by 0.09 eV on average (3.0% of their size, and 0.39 eV at most), and 12 vacancies' formation energies by 0.07 eV on average (2.3% of their size, and 0.29 eV at most). VASP in our DFT code's place moved 7 barriers by 0.01 eV on average (0.3% of their size, and 0.02 eV at most), and 4 vacancies' formation energies by 0.01 eV on average (0.3% of their size, and 0.02 eV at most). The search can miss a lower path or form. Of 53 routes that a test searched again, twice as hard and with other potentials, 4 ended with a saddle or a resting form over 0.1 eV lower, and 2 with one that much higher, by up to 23% of the barrier. ", "host": {"name": "V₂N", "structure": "ε-Fe₂N type, a hexagonal metal with half its octahedral holes filled", "space_group": "P-31m (162)", "r²SCAN lattice constants, Å": [4.876, 4.876, 4.515], "r²SCAN bulk modulus, GPa": 287, "supercell": "108 sites, at least 10.75 Å from their images", "formation energy, eV per atom": {"r²SCAN": -1.1, "PBEsol": -1.12, "RPBE": -0.85, "optB86b-vdW": -1.1}, "r²SCAN mean Bader charges, e": {"V": 0.89, "N": -1.79}, "r²SCAN chemical potentials, in eV from the pure elements'": {"V-rich": {"V": 0.0, "N": -3.29}, "N-rich": {"V": -1.64, "N": 0.0}}}, "values": {"migration barrier, eV": {"r²SCAN": 1.26, "PBEsol": 1.08, "RPBE": 1.2, "optB86b-vdW": 1.06, "HSE06": 1.49}, "solution energy, eV": {"r²SCAN": 4.81, "PBEsol": 4.92, "RPBE": 4.71, "optB86b-vdW": 4.73}, "highest saddle over the guest's own element, eV": {"r²SCAN": 6.08, "PBEsol": 6.0, "RPBE": 5.92, "optB86b-vdW": 5.79}, "directions": "That barrier is for travel within the (0 0 1) plane or any equivalent.", "migration barrier in all three dimensions, eV": {"r²SCAN": 2.19, "PBEsol": 2.14, "RPBE": 2.13, "optB86b-vdW": 2.13}, "agreement": "r²SCAN, PBEsol, RPBE and optB86b-vdW put the migration barrier from 1.06 to 1.26 eV, a spread of 16% of r²SCAN's value."}, "rates": {"about": "Each is log₁₀ of a rate in s⁻¹, as ν exp(−E/kT) with that functional's energy. ν is 4 THz, the frequency in a sine-shaped well of the limiting hop's r²SCAN height, length and mass. That leaves out the entropy and the number of equivalent hops, which can add two or more decades, and an error of 0.1 eV is 0.75 decades at 400 °C.", "one interstitial's passages over the highest saddle": {"100 °C": {"r²SCAN": -4.5, "PBEsol": -2.0, "RPBE": -3.7, "optB86b-vdW": -1.7}, "400 °C": {"r²SCAN": 3.1, "PBEsol": 4.5, "RPBE": 3.6, "optB86b-vdW": 4.7}, "800 °C": {"r²SCAN": 6.7, "PBEsol": 7.5, "RPBE": 6.9, "optB86b-vdW": 7.6}}}, "the lowest form, in r²SCAN": {"form": "The guest lies off the sites, 0.94 Å from the nearest. Empty or shared site: N (0.9 Å from the guest). An atom of N (3.1 Å from the guest) lies off the sites, 1.95 Å from an atom of V.", "guest's nearest atoms' distances, Å": {"V": [2.16, 2.16, 2.16, 2.6, 2.6, 2.6]}, "guest's Bader charge, e": -1.11, "guest's Bader volume, Å³": 14.8, "guest's moment, μB": 0.0, "relaxation volume, Å³": 15.3, "atoms around the guest (x y z from it, Å)": "V -1.24 -1.73 -0.39; V -0.88 1.94 -0.39; V 2.12 -0.21 -0.39; V -1.65 0.00 2.01; V 0.82 -1.43 2.01; V 0.83 1.43 2.01; V -1.61 0.00 -2.39; V 0.81 -1.39 -2.39; V 0.80 1.40 -2.39; N 0.00 0.00 3.05; N -2.54 -1.43 1.00; N 0.03 2.92 1.00; N 2.51 -1.48 1.00; N -2.49 1.45 -1.34; N 0.00 -2.88 -1.34; N 2.50 1.44 -1.34; V -3.26 0.01 -0.20; V 1.62 -2.83 -0.20; V 1.64 2.82 -0.20"}, "the highest saddle, in r²SCAN": {"on a hop in which": "the guest moves 1.82 Å", "guest's nearest atoms' distances, Å": {"V": [2.08, 2.08, 2.43, 2.44, 2.44, 2.44], "N": [2.5, 2.51]}, "guest's Bader charge, e": -0.52, "guest's Bader volume, Å³": 12.0, "guest's moment, μB": 0.0, "relaxation volume, Å³": 11.9, "atoms around the guest (x y z from it, Å)": "V -0.64 -1.10 -1.65; V 0.63 1.11 1.65; V 0.39 -2.12 1.14; V 2.03 0.73 -1.14; V -2.03 -0.72 1.14; V -0.39 2.12 -1.14; N -1.25 -2.16 -0.01; N 1.25 2.17 0.00; N 1.23 -0.69 2.33; N -1.22 0.73 2.33; N 1.21 -0.72 -2.34; N -1.24 0.69 -2.34; V 2.80 -0.68 1.13; V 1.99 -2.08 -1.13; V -1.99 2.09 1.13; V -2.81 0.68 -1.13"}, "path": {"about": "Energies here are r²SCAN's with the quicker settings, over form A, which is the lowest with the final ones. These hops can be repeated without end, and each round advances the guest by 2.44 Å along [0 1 0] on average.", "forms": {"A": {"energy, eV": 0.0, "form": "The guest lies off the sites, 0.94 Å from the nearest. Empty or shared site: N (0.9 Å from the guest). An atom of N (3.1 Å from the guest) lies off the sites, 1.95 Å from an atom of V."}, "B": {"energy, eV": 0.54, "form": "The guest lies off the sites, 1.64 Å from the nearest."}, "C": {"energy, eV": 0.56, "form": "The guest lies off the sites, 1.95 Å from the nearest."}}, "hops": [{"from": "B", "to": "C", "in which": "the guest moves 0.49 Å", "top, eV": 0.56}, {"from": "C", "to": "B", "in which": "the guest moves 0.49 Å", "top, eV": 0.56}, {"from": "B", "to": "B", "in which": "the guest moves 1.82 Å", "top, eV": 1.22}]}, "run_times": ["r²SCAN relaxation of the perfect supercell, in our DFT code (108 atoms): 55 s on 16 vCPUs (AMD EPYC).", "r²SCAN single points at the full cutoff, on the fine mesh with a search for lower electronic states, and on the coarse mesh, in our DFT code, 5 runs (108 to 109 atoms): 657 to 1,191 s each on 16 vCPUs (AMD EPYC, Intel Xeon).", "single points in PBEsol, RPBE, optB86b-vdW, in our DFT code, 2 runs (108 to 109 atoms): 103 to 821 s each on 8 vCPUs (AMD EPYC, Intel Xeon).", "relaxations of a reference crystal or molecule in each functional, in our DFT code, 8 runs (1 to 9 atoms): 6 to 49 s each on 8 vCPUs (AMD EPYC).", "a search for forms and paths with the learned potential PET-MAD-S 1.6, which only proposes structures (109 atoms): 842 s on 8 vCPUs (AMD EPYC).", "a stretch of the search for the lowest path, which is many r²SCAN relaxations and elastic bands, in our DFT code, 2 runs (109 atoms): 1,692 to 3,131 s each on 16 vCPUs (AMD EPYC).", "single points in HSE06, in our DFT code (109 atoms): 47 s on one H200."]}